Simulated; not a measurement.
{"formula": "Y2GeWO8", "space_group": "I-4", "property": "Bader charges", "method": {"name": "r²SCAN, with Bader's analysis of the density", "program": "our DFT code", "known_error": "In our tests on over 100 crystals, our DFT code's and VASP's mean charges of an element differed by 0.01 e in the median, and by about 0.3 e at most, in perchlorates, where our DFT code's match a calculation with all the electrons."}, "notes": ["Sites are numbered by element in the order of the structure's list, and are given only where an element's atoms differ by 0.05 e or more.", "A Bader charge is not an oxidation state: in a salt it's usually smaller, and in an alloy it also counts how the atoms share the space.", "Our own script averages the atoms' charges, and gives any maximum of the density on a bond between two like atoms of a non-metal or metalloid to those atoms.", "The values leave out spin–orbit coupling.", "The remaining notes are on the crystal's structure and ground state.", "In a wide-gap oxide of Ti, V, Nb, Ta, Mo or W, the gap in r²SCAN is typically 0 to 15% below the measured edge of absorption, by our tests."], "structure": {"cell": {"a": 5.099, "c": 11.02}, "sites": [["Y", "2a", 0, 0, 0], ["Y", "2c", 0, 0.5, 0.25], ["Ge", "2b", 0, 0, 0.5], ["W", "2d", 0, 0.5, 0.75], ["O", "8g", 0.1576, 0.2408, 0.8326], ["O", "8g", 0.17, 0.7608, 0.4126]], "relaxed_in": "r²SCAN", "starting_structure": "a guess, made by putting other elements into another crystal's structure, and relaxing or resizing it with learned potentials"}, "values": {"mean_charges_e": {"Y": 2.32, "Ge": 2.46, "W": 3.06, "O": -1.27}, "charges_of_unlike_sites_e": {"O1": -1.18, "O2": -1.36}, "mean_basin_volumes_Å3": {"Y": 11.8, "Ge": 7.2, "W": 9.5, "O": 12.9}}, "ground_state": {"method": "r²SCAN", "program": "our DFT code", "energy_above_hull_meV_per_atom": 0, "magnetic_order": "none"}, "run_times": {"this_property": ["Our DFT code, r²SCAN single point with Bader charges (12 atoms, 256 k-points): 19 s on 4 vCPUs (AMD EPYC)."]}}